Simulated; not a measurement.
{"property": "nucleation of a metal on a surface: a small cluster, flat against heaped", "metal": "Re", "atoms": 4, "substrate": "bare C54-TiSi₂(001)", "series": ["Re clusters on bare C54-TiSi₂(001), by the number of atoms", "Clusters of 4 atoms on bare C54-TiSi₂(001), by the metal", "Clusters of 4 Re atoms, by the substrate"], "slab": "The slab was cut from the bulk crystal, with 4 atomic layers. The lowest 2 are held at the bulk's places. Its cell has 96 atoms. This four-layer slab takes a slight (2×1) distortion, which is calculated and not a measured one. This clean face is only metastable. ", "method": "Plane-wave PAW DFT, with a dipole correction, a 3×3 k-mesh and 0.15 eV of Gaussian smearing, from which the energies are extrapolated to none. r²SCAN+rVV10 (cutoff 450 eV) chose the structures. RPBE (420 eV) and PBEsol (420 eV) relaxed those again wherever they give a value, with no wider search. All are on r²SCAN+rVV10's lattice. In the DFT code each final energy had a search for lower electronic states with collinear spins, which doesn't try every magnetic order. There is no spin–orbit, zero-point or thermal term, and no vibrations were calculated. The free atom is in each method's lowest state, which needn't be the real atom's.", "search": "The learned potentials PET-MAD-S v1.6.0 and PET-OMat-S v1.0.0 (with D3) and a third one relaxed 482 random, grown and altered starts, and any that split or came within 4.3 Å of its periodic image was dropped. r²SCAN+rVV10 at 450 eV on a 2×2 k-mesh shifted off Γ began to relax 13 of their low structures, and went on with 2, of which 2 had the full settings. A potential also chose some of the relaxations' steps, but every structure here ends on DFT's own forces (at most 0.06 eV/Å, or 0.08 in the other relaxed methods).", "definitions": "A cluster is heaped if an atom sits on top of others, or stands over 1.2 Å above one and clearly further from the slab, so an upright one counts. Any other is called flat, and can be tilted, puckered or even three-dimensional. Either may be a saddle. One under which a bond of the slab has parted counts apart, as reacted. Reactions, alloying and defects weren't searched for. But for their difference, the energies are of the lower of flat and heaped, and a positive binding is a gain.", "known_errors": "This method missed our own marks against measurements. In r²SCAN+rVV10, dimers' binding on metals had a median error of 47% (0.09 eV; always guessing the measured median gives 34%), too strong in 6 of 14, with the right sign in 10 of 11 changes over 0.1 eV. Lone atoms' binding, nearly all on metals, had a median error of 26% (0.53 eV; always guessing the measured median gives 15%), too strong in 21 of 26, with the right sign in 48 of 62 changes over 0.1 eV. Whether the flat cluster of six is the lower gave the observed wetting in 50 of 59 pairs, and wrongly said 'wets' in 9 and 'does not wet' in 0, while guessing that metals alone are wetted gets 50. No nitride, silica or passivated face was among these. A search of twice the effort from another seed, on 25 random pairs of this sort, ended over 0.1 eV lower for 8 of 129 structures and as much higher for 1 (by at most 1.2 eV, or 11% of that one's binding against free atoms). It found 6 forms that the first hadn't, and missed 3. With a denser mesh (and a metal one layer thicker) or a wider sheet, the binding per atom of 12 clusters of four against free atoms moved by at most 0.09 eV (2%). Heaped less flat moved by at most 0.11 eV (10% of its mean size), but for one case whose new search missed the lowest heap, by 2.0 eV.", "doubts": ["Some of these results are doubtful; see the notes after them."], "energies_eV": {"binding per atom, against lone adatoms": {"r²SCAN+rVV10": 0.93, "RPBE": 0.85}, "binding of the last atom, against a lone adatom": {"r²SCAN+rVV10": 2.27, "RPBE": 2.07}, "energy per atom over the bulk metal": {"r²SCAN+rVV10": 1.42, "RPBE": 1.2, "PBEsol": 1.39}, "binding per atom, against free atoms": {"r²SCAN+rVV10": 6.54, "RPBE": 5.84, "PBEsol": 7.4}, "binding against two clusters, of 2 and 2 atoms": {"r²SCAN+rVV10": 2.28, "RPBE": 2.07, "PBEsol": 2.24}}, "agreement_on_the_sign": {"binding per atom, against lone adatoms": "all 2 methods agree"}, "forms_not_found": {"heaped": "Of the heaped structures that r²SCAN+rVV10 followed, 1 reacted with the surface."}, "reacted_over_the_lowest_intact_in_r²SCAN+rVV10_eV": -2.66, "structures_in_r²SCAN+rVV10": {"surface_cell_ang": [[12.55, 0.0], [-1.76, 12.49]], "flat": {"shape": "planar", "raised_atoms": 0, "distances_between_neighbours_ang": [2.43, 2.43, 2.48, 2.48], "each_atom's_nearest_in_the_slab_ang": ["Si 2.38, Ti 2.53, Si 2.53", "Si 2.37, Si 2.50, Ti 2.55", "Si 2.38, Ti 2.53, Si 2.53", "Si 2.37, Si 2.50, Ti 2.55"], "heights_over_the_clean_slab's_highest_atom_but_H_ang": [1.78, 1.74, 1.78, 1.74], "largest_move_of_a_slab_atom_but_H_ang": 0.31, "bader_charge_e": -2.29, "atoms'_Hirshfeld_moments_muB": [0.0, 0.0, 0.0, 0.0], "moment_of_the_cell_muB": 0.0, "work_function_eV": 4.18, "binding_within_the_cluster_lifted_off_and_frozen_eV": 10.52, "binding_of_that_frozen_cluster_to_the_slab_eV": 15.64, "distance_to_its_periodic_image_ang": 9.6, "atoms_from_its_middle_ang": ["Re 1.55 -0.77 0.02", "Re -0.74 -1.58 -0.02", "Re -1.55 0.77 0.02", "Re 0.74 1.58 -0.02"], "nearest_slab_atoms_ang": ["Si 0.47 -1.30 -2.03", "Si -0.47 1.30 -2.03", "Si -1.48 -3.34 -1.63", "Si 1.48 3.34 -1.63", "Ti -2.23 -0.72 -1.91", "Ti 2.23 0.72 -1.91", "Si 3.24 -1.91 -1.48", "Si -3.24 1.92 -1.48"]}, "reacted": {"shape": "planar", "distances_between_neighbours_ang": [2.33, 2.36, 2.55, 2.62, 3.31], "each_atom's_nearest_in_the_slab_ang": ["Si 2.42, Si 2.42, Si 2.45, Si 2.57, Ti 2.62, Ti 2.73", "Si 2.34, Si 2.43", "Si 2.48, Si 2.48, Si 2.56, Si 2.84", "Ti 2.38, Si 2.57"], "heights_over_the_clean_slab's_highest_atom_but_H_ang": [-0.33, 1.29, 0.05, 1.76], "slab_bonds_parted": {"Si–Si": 9, "Si–Ti": 6}, "largest_move_of_a_slab_atom_but_H_ang": 1.77, "bader_charge_e": -1.88, "atoms'_Hirshfeld_moments_muB": [0.0, 0.0, 0.0, 0.0], "moment_of_the_cell_muB": 0.0, "work_function_eV": 4.31, "distance_to_its_periodic_image_ang": 10.0, "atoms_from_its_middle_ang": ["Re -1.43 0.56 -1.02", "Re -1.06 -1.12 0.60", "Re 1.12 1.06 -0.64", "Re 1.37 -0.50 1.06"], "nearest_slab_atoms_ang": ["Si -1.50 -3.08 -0.59", "Ti 1.17 -2.03 -0.76", "Si -2.82 1.14 -2.91", "Si 0.08 0.50 -2.91", "Si -3.19 0.04 0.78", "Si -0.67 2.62 0.06", "Si 3.22 2.32 -0.98", "Si 3.43 -0.95 -0.41", "Ti -3.29 2.37 -0.66", "Ti -1.79 -1.45 -2.82", "Si 1.72 2.68 -2.89", "Ti 2.69 0.11 -2.81", "Ti 1.39 4.04 -0.72", "Ti -0.90 3.11 -2.76", "Ti -3.96 -2.19 -0.71"]}}, "lone_adatom": {"binding_against_the_free_atom_eV": {"r²SCAN+rVV10": 5.61, "RPBE": 4.99}, "in_r²SCAN+rVV10": {"each_atom's_nearest_in_the_slab_ang": ["Si 2.27, Si 2.27"], "heights_over_the_clean_slab's_highest_atom_but_H_ang": [1.54], "largest_move_of_a_slab_atom_but_H_ang": 0.27, "bader_charge_e": -1.63, "atoms'_Hirshfeld_moments_muB": [0.0], "moment_of_the_cell_muB": 0.0, "work_function_eV": 3.69}}, "free_atom's_unpaired_electrons": {"r²SCAN+rVV10": 5.0, "RPBE": 5.0, "PBEsol": 5.0}, "bulk_metal_cohesive_energy_eV": {"r²SCAN+rVV10": 7.96, "RPBE": 7.04, "PBEsol": 8.79}, "clean_slab_in_r²SCAN+rVV10": {"work_function_eV": 3.84}, "other_runs": "Those of the lone adatom, the clean slab and the other references are in this pair's record of two atoms, and each smaller cluster's in its own.", "notes_on_the_results": {"doubts": ["With 1, 2, 3 and 4 Re a reacted structure lies lower in r²SCAN+rVV10, so the intact ones that the energies use are only metastable."]}, "run_times": ["relaxations with a learned potential, and not DFT, 4 runs (100 atoms): 1 to 27 s each on one shared H100.", "search for a cluster's structures on the learned potential PET-MAD-S v1.6.0 (100 atoms): 1,016 s on 8 vCPUs (AMD EPYC).", "search for a cluster's structures on the learned potential PET-OMat-S v1.0.0 (100 atoms): 429 s on 8 vCPUs (Intel Xeon).", "r²SCAN+rVV10 points of a first look at a cluster, in the DFT code, 5 runs (100 atoms): 15 to 33 s each on one H100.", "r²SCAN+rVV10 points of a first look at a cluster (first steps chosen on PET-OMat-S v1.0.0, corrected to them), in the DFT code, 3 runs (100 atoms): 24 to 28 s each on one H100.", "r²SCAN+rVV10 points of a first look at a cluster (first steps chosen on PET-MAD-S v1.6.0, corrected to them), in the DFT code, 5 runs (100 atoms): 28 to 43 s each on one H100.", "r²SCAN+rVV10 points that relax a cluster, in the DFT code (100 atoms): 12 s on one H100.", "r²SCAN+rVV10 points that relax a cluster, with the search for lower states (first steps chosen on PET-OMat-S v1.0.0, corrected to them), in the DFT code (100 atoms): 57 s on one H100.", "r²SCAN+rVV10 points that relax a cluster, with the search for lower states, in the DFT code (100 atoms): 50 s on one H100.", "RPBE points that relax a cluster, with the search for lower states (first steps chosen on PET-OMat-S v1.0.0, corrected to them), in the DFT code (100 atoms): 35 s on one H100.", "PBEsol points that relax a cluster, with the search for lower states (first steps chosen on PET-OMat-S v1.0.0, corrected to them), in the DFT code (100 atoms): 32 s on one H100.", "r²SCAN+rVV10 single points of a cluster lifted off its slab, with the search for lower states, in the DFT code (4 atoms): 14 s on one H100."]}